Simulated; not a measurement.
{"formula": "TaCu3Po4", "space_group": "P-43m", "property": "band gap", "method": {"name": "HSE06, without phonons or spin–orbit coupling, but for the values that name the coupling", "program": "dft", "known_error": "We have no test against measurement on compounds of Po or At, and in our tests on 56 of Tl, Pb or Bi, HSE06 without spin–orbit coupling missed the measured gap by 0.5 eV on average, and was usually too wide."}, "notes": ["HSE06's band edges were sought on its k-mesh, at points where the ground state's bands lie at or near their edges, and where its own levels pointed to a narrower gap. So a place that symmetry doesn't fix is usually taken from those bands, and is only rough.", "The change that spin–orbit coupling makes to the gap is from HSE06 made self-consistent with it.", "In our tests on 16 gaps under 4 eV, HSE06 with the coupling was 0.2 eV narrower than measured on average, and it can be 1 eV narrower in an ionic crystal.", "Coordinates of k are in the reciprocal axes of the conventional cell.", "The remaining notes are on the crystal's structure and ground state.", "Nearly all the compounds of Po from which the hull is built are copies of like elements' compounds, so a missing competing phase is likelier than usual."], "values": {"band_gap_eV": 1.35, "gap_type": "indirect", "valence_top_at": "R", "conduction_bottom_at": "X", "least_direct_gap_eV": 1.98, "least_direct_gap_at": "near k = (0.5, 0.5, 0.2)", "band_gap_with_spin_orbit_eV": 1.02, "least_direct_gap_with_spin_orbit_eV": 1.71}, "structure": {"cell": {"a": 6.031}, "sites": [["Ta", "1a", 0, 0, 0], ["Cu", "3d", 0.5, 0, 0], ["Po", "4e", 0.2633, 0.2633, 0.2633]], "relaxed_in": "r²SCAN+rVV10", "starting_structure": "a guess, made by putting other elements into another crystal's structure, with its cell estimated from like compounds, by learned potentials and a fit to DFT's volumes"}, "ground_state": {"method": "r²SCAN+rVV10", "program": "dft", "energy_above_hull_meV_per_atom": 14, "band_gap_eV": 0.97, "band_gap_with_spin_orbit_eV": 0.69, "magnetic_order": "none"}, "run_times": {"this_property": ["HSE06 single point with band energies, 2 runs (8 atoms): 31 s (3×3×3 k-mesh, bands at 3 k-points) and 92 s (5×5×5 k-mesh, bands at 7 k-points) on 16 vCPUs (Intel Xeon).", "HSE06+SOC single point with band energies (8 atoms, 3×3×3 k-mesh, bands at 3 k-points): 3.0 min on 32 vCPUs (Intel Xeon).", "Together these used 2.1 vCPU-hours."]}}